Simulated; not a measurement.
{"property": "local vibrational modes of a defect", "host": "silicon", "formula": "Si", "defect": "Al on a site of Si paired with an interstitial Cr", "symbol": "Al_Si–Cr_i", "charge": "0", "space_group_of_the_host": "Fd-3m", "series": ["Local modes of Al on a site of Si paired with another defect, in silicon", "Local modes of Al_Si–Cr_i in silicon, by charge", "Local modes of Al_Si–Cr_i(0) across hosts"], "method": "Every value is calculated by DFT, and not measured, in the plane-wave PAW program VASP 6.6.1, and is in the meta-GGA r²SCAN unless it's under another method's name. The cell has 216 sites, on the lattice of r²SCAN in our DFT code, with one mean-value k-point, a cutoff of 500 eV and the PAW files Al, Cr_pv and Si. Each run began with a rough one in PBEsol. The form and spin that it starts from were the lowest at this charge in HSE06, in a search of many sites, shapes and spins in our DFT code, on an earlier build, in which this charge is stable for some Fermi levels. That leaves out states whose carrier spreads into the host's bands. Such a search misses a lower form in about 4% of cases. r²SCAN relaxed that start, and moved the light atom (Al#1) by ±0.02 Å along three axes. The other force constants began as the perfect supercell's in r²SCAN, with guessed springs for new bonds. Those that a local mode needs were then calculated, by further moves along it, until at least 95% of it lay along calculated moves. That analysis is by our own code. To compare methods, r²SCAN, the screened hybrid HSE06 and the GGAs PBEsol and RPBE were each set to relax the defect in a cell of 64 sites with one k-point, and to move one light atom there along its stiffest axis. All keep that one lattice. Each method's own would change its values. There is no dispersion term, spin–orbit coupling, temperature or zero-point expansion of the lattice.", "lab_check": "For modes of heavier atoms, r²SCAN passed a check against 45 measured lines in semiconductors, with none in an oxide. It found no mode for one. Its harmonic values of the rest were 2.0% off on average and 9% at worst, and its changes between defects in one host were 8% off, with the right sign in 269 of the 270 that were over 3%. HSE06 was about 2% off, and PBEsol and RPBE 3 to 4% too low. Over both H and heavier atoms, 45 isotope shifts were 4.6% off. Most of the measured lines were read in abstracts, reviews and tables, and no mode in a gap of the host's bands was among them.", "known_error": "In four defects in silicon, a 2×2×2 k-mesh changed the local modes in this cell by at most 1.3%. But it changed the two of H beside Pt by 6% and 25%, and H beside Ag didn't converge on it, so a defect with a deep level and a soft bond can be much further off. Harder PAW files at 950 eV changed 115 defects' modes by 0.5% on average and 7% at most. Moving every atom changed three defects' by at most 0.2%. A mode near a band's edge can count as local in one cell and not in another, and one can be missed if it's weakly localised, above all in a gap, or if it lies mostly on a displaced neighbour. Under 1,000 cm⁻¹ HSE06's values, which come from its forces, are now and then rough. ", "definitions": "A local mode here lies outside the perfect crystal's phonon bands (over 1% above their top, or in a gap and 2.5% clear of them), and has at least 30% of its kinetic energy on the light atoms and their neighbours. The defect's other atoms may have modes of their own, which are given apart, and only where they were calculated and lie over 2% above the bands. The point group is that of the atoms within about 3 Å of the defect, to 0.05 Å. Modes that it makes degenerate are given as one, at their mean, since the cell's shape and its k-points can split them, and can lower the point group too. Wavenumbers are harmonic unless they're called anharmonic, and are for each element's commonest isotope. Whether a mode shows in infrared absorption or Raman scattering isn't calculated. A light atom's force constants and own wavenumbers are with every other atom held, along its three principal axes, and aren't lines of a spectrum. Its quartiles are those of the wavenumbers among which its kinetic energy along that axis is shared once all atoms move. Inside the host's bands these are rough, since they rest mostly on the perfect crystal's force constants, and are no sharp lines. A small v is a vacancy.", "structure_in_r²SCAN": {"shape": "One Al lies on a 4-fold site of Si, with 4 Si at 2.36 to 2.48 Å and 1 Cr at 2.51 Å. One Cr lies between the sites, with 9 Si at 2.50 to 2.77 Å and 1 Al at 2.51 Å. Those two atoms are 2.51 Å apart.", "point_group": "C3v", "atoms_Å": {"Al#1": "0.000 0.000 0.000", "Si#2": "1.362 -1.365 -1.361", "Si#3": "1.263 1.504 1.510", "Si#4": "-1.510 1.504 -1.265", "Si#5": "-1.509 -1.268 1.508", "Cr#6": "-1.453 1.448 1.450"}, "largest_force_left_eV/Å": 0.005}, "electrons_in_r²SCAN": {"net_spin_μB": 5, "moments_in_the_atoms'_spheres_μB": {"Cr#6": 3.59}, "least_gap_within_one_spin_at_the_k_point_eV": 0.69, "energies_of_other_net_spins_above_it_unrelaxed_with_64_sites_and_one_k_point_eV": {"3 μB": 0.49, "7 μB": 1.26}}, "top_of_the_host's_phonon_bands_in_r²SCAN": "519 cm⁻¹, from the force constants of a perfect cell of 216 sites.", "local_modes": "In r²SCAN none was found about Al#1, whose motion is shared among the host's own modes, or only weakly localised.", "light_atoms_in_r²SCAN": [{"atom": "Al#1", "neighbours_Å": {"Si#2": 2.36, "Si#3": 2.478, "Si#4": 2.478, "Si#5": 2.482, "Cr#6": 2.511}, "principal_axes": [{"axis": "-0.57 0.58 0.57", "force_constant_eV/Å²": 18.8, "own_wavenumber_cm⁻¹": 436, "quartiles_cm⁻¹": [300, 520, 520]}, {"axis": "0.73 0.05 0.68", "force_constant_eV/Å²": 7.67, "own_wavenumber_cm⁻¹": 278, "quartiles_cm⁻¹": [150, 230, 370]}, {"axis": "-0.36 -0.81 0.46", "force_constant_eV/Å²": 7.5, "own_wavenumber_cm⁻¹": 275, "quartiles_cm⁻¹": [150, 220, 370]}]}], "own_wavenumber_of_Al#1_along_its_stiffest_axis": {"by_method_with_64_sites_and_one_k_point_cm⁻¹": {"r²SCAN": 442, "HSE06": 444, "PBEsol": 424, "RPBE": 434}, "methods'_range_as_%_of_their_mean": 4.4}, "bonds_by_method_with_64_sites_and_one_k_point_Å": {"Al#1–Si#2": {"r²SCAN": 2.351, "HSE06": 2.35, "PBEsol": 2.358, "RPBE": 2.353}}, "host_crystal": {"primitive_cell_Å": ["0.0000 2.7221 -2.7221", "-2.7221 -2.7221 0.0000", "0.0000 2.7221 2.7221"], "supercell_matrices": {"216 sites": [[-3, -6, -3], [-3, 0, 3], [-3, 0, -3]], "64 sites": [[-2, -4, -2], [-2, 0, 2], [-2, 0, -2]]}}, "run_times": ["r²SCAN relaxation, force constants and local modes, in VASP, in the main cell (217 atoms): 38,684 s on 32 vCPUs (AMD EPYC).", "r²SCAN relaxation and displacements, in VASP, in the small cell (65 atoms): 360 s on 16 vCPUs (AMD EPYC).", "HSE06 relaxation and displacements, in VASP, in the small cell (65 atoms): 1,808 s on 32 vCPUs (AMD EPYC).", "PBEsol relaxation and displacements, in VASP, in the small cell (65 atoms): 180 s on 16 vCPUs (Intel Xeon).", "RPBE relaxation and displacements, in VASP, in the small cell (65 atoms): 287 s on 16 vCPUs (Intel Xeon).", "r²SCAN single point at another spin, in VASP, in the small cell, 2 runs (65 atoms): 99 to 114 s each on 16 vCPUs (AMD EPYC)."]}